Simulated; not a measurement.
{"material": "I4/mcm CuAl₂(101) on R-3m NaRhO₂(10-14)", "family": "metals on semiconductors and insulators", "design": {"substrate": "NaRhO2", "film": "CuAl2", "fit": 1}, "method": "One abrupt interface between two stoichiometric slabs in vacuum, at 0 K, with the film strained to the substrate. Indices are on the axes of each space group's standard setting. Each crystal was relaxed beforehand in r²SCAN+rVV10 in VASP. The learned potential PET-MAD ranked its faces and endings, and with D3 chose the arrangement, and but for magnetic metals and some other magnets set the film's thinning and inner displacements and each slab's far face, which DFT holds as they are. r²SCAN+rVV10 in our DFT code (PAW, 480 eV, dipole correction) relaxed up to 6 Å on each side of the interface, and the same atoms of each slab alone, for up to three pairs of endings. The values are those of the pair with the highest work of separation less the cost of its two cuts, which is the potential's less what the bare slabs gain in DFT. Band edges are those of the unstrained bulk crystals in HSE06, plus any spin–orbit shift from r²SCAN in VASP, lined up by the atoms' potentials in each slab's middle, and followed to the interface along any field there.", "check_against_measurements": {"summary": "The barriers were compared with published measurements on 249 pairs, whatever face was measured and with a pair's two barriers related by its measured gap, and were 0.45 eV off for electrons and 0.53 for holes (root mean square), with the largest misses on wide gaps. Their differences between two substrates under one metal beat predicting none, though for electrons only narrowly without the gaps of over 5 eV, but those between two metals on one substrate didn't: they were 0.44 eV off against 0.38, though 70% of those measured at 0.2 eV or more had the right sign. The works were compared with those of 62 pairs, mostly from liquid drops on ceramics or glass and then raised by 28% (the median by which the solid metals' calculated surface energies exceed their liquids' measured surface tensions), and were 0.76 J/m² too high on average, most of all on nitrides, SiC and diamond, and their differences were worse than predicting none (1.04 against 0.54 J/m²). The dipole is unchecked. Where two metals' barriers were calculated to differ by 0.65 eV or more, the measured difference was typically a third of that, so a ranking of metals is the calculation's, and may not hold in real contacts. The 25 electron barriers that were calculated at 0.6 eV or less, with 1.5 eV or more for holes, were 0.5 eV too low on average. About a fifth of the library was added after this comparison: most of its magnets, ordered alloys and semimetals, every crystal of over 24 atoms, and those with Pr, Nd or a noble gas. Eleven electron barriers with those metals, seven of them Cr's, were then 0.77 eV off, or 0.43 without Cr on BN, which was 2.2 eV too low. Three more were stopped unfinished.", "properties": {"electron barrier": {"bar": "missed, with an error in a change of substrate of 0.63 eV, against a bar of 0.40 and 1.31 for predicting no change", "least_change_taken_as_resolved": "0.65 eV"}, "hole barrier": {"bar": "missed, with an error in a change of substrate of 0.80 eV, against a bar of 0.40 and 1.71 for predicting no change", "least_change_taken_as_resolved": "0.8 eV"}}, "failed": {"a barrier's change between two metals on one substrate": "an error of 0.44 eV, against a bar of 0.40 and 0.38 for predicting no change", "work of separation": "an error in a change of 1.04 J/m², against a bar of 0.45 and 0.54 for predicting no change"}}, "known_limit": "Against measurements of liquid metals on crystals with a gap, this method's works of separation did worse than predicting no change. They are those of ideal, clean faces, and can be many times the measured ones, above all on diamond, SiC and nitrides. Our DFT code often warns that a k-mesh, which is shifted off Γ, lacks the crystal's symmetry. For 107 bulk crystals with that warning, the HSE06 gaps were within 0.1 eV of VASP's. Its effect on the slabs is untested.", "warnings": ["Nothing tests how far the two crystals would react in time, or whether this interface could be grown. Other faces, endings or oxygen contents can give very different values."], "caution": "Some of these results are doubtful; see the notes after them.", "substrate": {"formula": "NaRhO2", "space_group": "R-3m", "lattice_lengths_A": [3.111, 3.111, 15.156], "face": "(10-14)", "cells_in_the_ending": 1, "outer_planes_before_relaxing": "NaRhO₂, NaRhO₂ at 2.3 Å", "on_the_relaxed_bare_face": "each element's outermost atom lies at a depth of 0.0 Å for Na, 0.0 Å for O and 0.2 Å for Rh", "hse06_gap_eV": 3.25, "r2scan_rvv10_gap_without_spin_orbit_coupling_eV": 1.73, "spin_orbit_coupling_included": true, "bare_ionisation_energy_eV": 5.02, "bare_electron_affinity_eV": 1.77}, "film": {"formula": "CuAl2", "space_group": "I4/mcm", "lattice_lengths_A": [5.99, 5.99, 4.791], "face": "(101)", "cells_in_the_ending": 1, "outer_planes_before_relaxing": "Al, Cu at 0.3 Å, Al at 0.7 Å, Al at 1.9 Å", "on_the_relaxed_bare_face": "each element's outermost atom lies at a depth of 0.0 Å for Al and 0.3 Å for Cu", "note": "The lattice lengths are the unstrained crystal's, and the bare levels the strained film's.", "bare_work_function_eV": 4.58}, "fit": "4 cells of CuAl₂(101) on 5 of NaRhO₂(10-14), with [010] along [20-2-1], in 96.4 Å² and 264 atoms; the film is strained by +3.5% and +1.4% in the plane and −2.2% along its normal", "values": {"electron_barrier_eV": 1.25, "hole_barrier_eV": 2.0, "work_of_separation_J_per_m2": 2.46, "shortest_distance_across_A": 1.77, "interface_dipole_eV": 1.56}, "standard_errors": {}, "definitions": {"electron_barrier_eV": "The substrate's conduction edge less the Fermi level.", "hole_barrier_eV": "The Fermi level less the substrate's valence edge.", "work_of_separation_J_per_m2": "The energy to part the interface into two relaxed slabs, with the film still strained.", "shortest_distance_across_A": "The shortest distance between an atom of the substrate and one of the film.", "interface_dipole_eV": "How far joining raises the film's levels against the substrate's, from where a common vacuum level puts them."}, "search": ["the learned potential PET-MAD, with D3's dispersion, relaxed 32 placings, and has a work of separation of 2.76 J/m² for this one", "NaRhO₂ ends, before relaxing and in one cell of its face, in NaRhO₂, NaRhO₂ at 2.3 Å", "CuAl₂ ends, before relaxing and in one cell of its face, in Al, Cu at 0.3 Å, Al at 0.7 Å, Al at 1.9 Å"], "other_endings": [], "bonding": "shortest distance across 1.77 Å (Al–O, the film's atom first); contacts within 1.17 times their covalent radii and 0.7 Å of both atoms' shortest: Al–O 8.3 per nm² at 1.77–1.97 Å, Al–Rh 6.2 per nm² at 2.38–2.60 Å, Cu–Rh 2.1 per nm² at 2.76–2.79 Å, Cu–Na 2.1 per nm² at 3.11–3.15 Å", "structure": {"cell_A": [[0.0, 6.199, 0.0], [-15.554, 0.0, 0.0], [0.0, 0.0, 44.8]], "symbols": "O Na Rh O O Na Rh O O Na Rh O O Na Rh O O Na Rh O O Na Rh O O Na Rh O O Na Rh O O Na Rh O O Na Rh O O Na Rh O O Na Rh O O Na Rh O O Na Rh O O Na Rh O O Na Rh O O Na Rh O O Na Rh O O Na Rh O O Na Rh O O Na Rh O O Na Rh O O Na Rh O O Na Rh O O Na Rh O O Na Rh O O Na Rh O O Na Rh O O Na Rh O O Na Rh O O Na Rh O O Na Rh O O Na Rh O O Na Rh O O Na Rh O O Na Rh O O Na Rh O O Na Rh O O Na Rh O O Na Rh O O Na Rh O O Na Rh O O Na Rh O O Na Rh O O Na Rh O Al Cu Al Al Cu Al Al Cu Al Al Cu Al Al Cu Al Al Cu Al Al Cu Al Al Cu Al Al Cu Al Al Cu Al Al Cu Al Al Cu Al Al Cu Al Al Cu Al Al Cu Al Al Cu Al Al Cu Al Al Cu Al Al Cu Al Al Cu Al Al Cu Al Al Cu Al Al Cu Al Al Cu Al Al Cu Al Al Cu Al Al Cu Al Al Cu Al", "substrate_atoms": 180, "positions_from_the_learned_potential_A": [[-10.89, 1.68, 6.93], [-12.45, 6.12, 6.89], [-12.45, 2.98, 7.06], [-10.89, 4.36, 7.14], [-12.45, 3.2, 9.04], [-10.89, 1.43, 9.2], [-10.89, 4.56, 9.2], [-12.45, 5.9, 9.33], [-10.89, 4.76, 11.28], [-12.44, 3.03, 11.4], [-12.44, 6.12, 11.39], [-10.89, 1.29, 11.51], [-12.44, 0.13, 13.44], [-10.89, 4.59, 13.57], [-10.89, 1.49, 13.57], [-12.44, 2.85, 13.71], [-10.89, 1.7, 15.63], [-12.44, 6.15, 15.77], [-12.44, 3.05, 15.77], [-10.89, 4.41, 15.9], [-9.33, 3.26, 17.83], [-10.89, 1.52, 17.96], [-10.89, 4.62, 17.96], [-12.44, 5.97, 18.1], [-10.9, 4.81, 20.02], [-12.44, 3.07, 20.15], [-12.45, 6.16, 20.17], [-10.89, 1.32, 20.33], [-9.32, 0.14, 22.23], [-10.88, 4.57, 22.31], [-10.89, 1.51, 22.34], [-12.44, 2.85, 22.43], [-10.89, 1.67, 24.57], [-12.31, 6.1, 24.53], [-12.39, 3.09, 24.8], [-10.88, 4.39, 24.61], [-7.78, 1.68, 6.93], [-9.34, 6.12, 6.89], [-9.34, 2.98, 7.06], [-7.78, 4.36, 7.14], [-9.33, 3.2, 9.04], [-7.78, 1.43, 9.2], [-7.78, 4.56, 9.2], [-9.34, 5.9, 9.33], [-7.78, 4.76, 11.28], [-9.33, 3.03, 11.4], [-9.33, 6.12, 11.39], [-7.78, 1.29, 11.51], [-9.33, 0.13, 13.44], [-7.78, 4.59, 13.57], [-7.78, 1.49, 13.57], [-9.33, 2.85, 13.71], [-7.78, 1.7, 15.63], [-9.33, 6.15, 15.77], [-9.33, 3.05, 15.77], [-7.78, 4.41, 15.9], [-6.22, 3.26, 17.83], [-7.78, 1.52, 17.96], [-7.78, 4.62, 17.96], [-9.33, 5.97, 18.1], [-7.77, 4.81, 20.02], [-9.33, 3.07, 20.1], [-9.33, 6.16, 20.16], [-7.77, 1.32, 20.27], [-6.22, 0.13, 22.23], [-7.8, 4.58, 22.31], [-7.78, 1.52, 22.33], [-9.34, 2.85, 22.3], [-7.8, 1.71, 24.38], [-9.36, 6.14, 24.55], [-9.35, 3.05, 24.56], [-7.82, 4.44, 24.74], [-4.67, 1.68, 6.93], [-6.22, 6.12, 6.89], [-6.23, 2.98, 7.06], [-4.67, 4.36, 7.14], [-6.22, 3.2, 9.04], [-4.67, 1.43, 9.2], [-4.67, 4.56, 9.2], [-6.22, 5.9, 9.33], [-4.67, 4.76, 11.28], [-6.22, 3.03, 11.4], [-6.22, 6.12, 11.39], [-4.67, 1.29, 11.51], [-6.22, 0.13, 13.44], [-4.67, 4.59, 13.57], [-4.67, 1.49, 13.57], [-6.22, 2.85, 13.71], [-4.67, 1.7, 15.63], [-6.22, 6.15, 15.77], [-6.22, 3.05, 15.77], [-4.67, 4.41, 15.9], [-3.11, 3.26, 17.83], [-4.67, 1.52, 17.96], [-4.67, 4.62, 17.96], [-6.22, 5.97, 18.1], [-4.66, 4.81, 20.01], [-6.24, 3.07, 20.14], [-6.22, 6.16, 20.16], [-4.67, 1.33, 20.32], [-3.1, 0.14, 22.19], [-4.69, 4.58, 22.27], [-4.68, 1.51, 22.33], [-6.22, 2.87, 22.45], [-4.71, 1.62, 24.52], [-6.38, 6.15, 24.5], [-6.28, 3.03, 24.67], [-4.7, 4.49, 24.57], [-1.56, 1.68, 6.93], [-3.11, 6.12, 6.89], [-3.12, 2.98, 7.06], [-1.56, 4.36, 7.14], [-3.11, 3.2, 9.04], [-1.56, 1.43, 9.2], [-1.56, 4.56, 9.2], [-3.11, 5.9, 9.33], [-1.56, 4.76, 11.28], [-3.11, 3.03, 11.4], [-3.11, 6.12, 11.39], [-1.56, 1.29, 11.51], [-3.11, 0.13, 13.44], [-1.56, 4.59, 13.57], [-1.56, 1.49, 13.57], [-3.11, 2.85, 13.71], [-1.56, 1.7, 15.63], [-3.11, 6.15, 15.77], [-3.11, 3.05, 15.77], [-1.56, 4.41, 15.9], [-0.0, 3.26, 17.83], [-1.56, 1.52, 17.96], [-1.56, 4.62, 17.96], [-3.11, 5.97, 18.1], [-1.55, 4.81, 20.02], [-3.11, 3.07, 20.12], [-3.11, 6.17, 20.15], [-1.54, 1.33, 20.34], [-15.55, 0.12, 22.25], [-1.54, 4.57, 22.29], [-1.54, 1.52, 22.35], [-3.11, 2.86, 22.37], [-1.55, 1.72, 24.6], [-3.11, 6.15, 24.34], [-3.14, 3.07, 24.61], [-1.56, 4.48, 24.61], [-14.0, 1.68, 6.93], [-0.0, 6.12, 6.89], [-0.01, 2.98, 7.06], [-14.01, 4.36, 7.14], [-0.0, 3.2, 9.04], [-14.0, 1.43, 9.2], [-14.0, 4.56, 9.2], [-0.0, 5.9, 9.33], [-14.0, 4.76, 11.28], [-0.0, 3.03, 11.4], [-0.0, 6.12, 11.39], [-14.0, 1.29, 11.51], [-15.55, 0.13, 13.44], [-14.0, 4.59, 13.57], [-14.0, 1.49, 13.57], [-15.55, 2.85, 13.71], [-14.0, 1.7, 15.63], [-15.55, 6.15, 15.77], [-15.55, 3.05, 15.77], [-14.0, 4.41, 15.9], [-12.44, 3.26, 17.83], [-14.0, 1.52, 17.96], [-14.0, 4.62, 17.96], [-15.55, 5.97, 18.1], [-14.0, 4.8, 20.03], [-15.54, 3.07, 20.16], [-15.55, 6.16, 20.17], [-14.0, 1.33, 20.38], [-12.44, 0.12, 22.25], [-13.97, 4.57, 22.37], [-13.98, 1.5, 22.39], [-15.53, 2.85, 22.5], [-13.97, 1.68, 24.77], [-15.5, 0.05, 24.46], [-15.53, 3.11, 24.77], [-13.96, 4.53, 24.84], [-7.94, 2.09, 37.91], [-6.12, 0.47, 37.7], [-8.48, 5.62, 37.28], [-9.98, 1.49, 36.21], [-4.48, 0.42, 35.85], [-6.8, 1.46, 35.45], [-8.29, 5.62, 34.37], [-10.68, 0.45, 34.01], [-5.27, 5.63, 33.67], [-6.73, 1.45, 32.56], [-9.1, 0.45, 32.2], [-7.59, 4.55, 31.84], [-5.31, 5.81, 30.89], [-7.58, 0.52, 30.34], [-9.9, 5.51, 30.12], [-7.48, 4.78, 28.84], [-5.84, 0.63, 28.42], [-8.15, 1.59, 28.08], [-8.26, 3.99, 26.45], [-3.09, 6.1, 27.43], [-4.39, 4.29, 26.3], [-11.83, 5.19, 37.91], [-10.01, 3.57, 37.7], [-12.37, 2.52, 37.28], [-13.86, 4.59, 36.21], [-8.37, 3.52, 35.85], [-10.69, 4.56, 35.45], [-12.18, 2.52, 34.37], [-14.56, 3.55, 34.01], [-9.16, 2.53, 33.67], [-10.62, 4.55, 32.56], [-12.99, 3.55, 32.2], [-11.48, 1.45, 31.84], [-9.07, 2.56, 30.69], [-11.46, 3.44, 30.3], [-13.71, 2.32, 29.91], [-11.35, 1.33, 28.83], [-9.79, 3.49, 28.46], [-11.83, 4.71, 28.1], [-13.59, 1.85, 26.58], [-6.21, 3.05, 27.49], [-10.55, 2.1, 26.41], [-0.16, 2.09, 37.91], [-13.9, 0.47, 37.7], [-0.7, 5.62, 37.28], [-2.2, 1.49, 36.21], [-12.25, 0.42, 35.85], [-14.58, 1.46, 35.45], [-0.51, 5.62, 34.37], [-2.9, 0.45, 34.01], [-13.04, 5.63, 33.67], [-14.51, 1.45, 32.56], [-1.32, 0.45, 32.2], [-15.36, 4.55, 31.84], [-12.9, 5.58, 30.67], [-15.28, 0.42, 30.32], [-2.22, 5.74, 30.03], [-15.27, 4.42, 29.26], [-13.61, 0.19, 28.34], [-0.5, 0.37, 27.92], [-1.44, 4.57, 26.4], [-9.64, 5.91, 27.67], [-14.12, 4.57, 26.64], [-4.05, 5.19, 37.91], [-2.23, 3.57, 37.7], [-4.59, 2.52, 37.28], [-6.09, 4.59, 36.21], [-0.59, 3.52, 35.85], [-2.91, 4.56, 35.45], [-4.4, 2.52, 34.37], [-6.79, 3.55, 34.01], [-1.38, 2.53, 33.67], [-2.84, 4.55, 32.56], [-5.21, 3.55, 32.2], [-3.7, 1.45, 31.84], [-1.22, 2.48, 30.62], [-3.54, 3.57, 30.5], [-6.1, 2.58, 30.05], [-3.64, 1.68, 29.01], [-2.16, 3.71, 28.53], [-4.67, 4.61, 28.71], [-4.66, 1.58, 26.36], [-0.03, 2.77, 27.57], [-1.98, 1.88, 26.44]], "relaxed_positions_A": [[-10.89, 1.68, 6.93], [-12.45, 6.12, 6.89], [-12.45, 2.98, 7.06], [-10.89, 4.36, 7.14], [-12.45, 3.2, 9.04], [-10.89, 1.43, 9.2], [-10.89, 4.56, 9.2], [-12.45, 5.9, 9.33], [-10.89, 4.76, 11.28], [-12.44, 3.03, 11.4], [-12.44, 6.12, 11.39], [-10.89, 1.29, 11.51], [-12.44, 0.13, 13.44], [-10.89, 4.59, 13.57], [-10.89, 1.49, 13.57], [-12.44, 2.85, 13.71], [-10.89, 1.7, 15.63], [-12.44, 6.15, 15.77], [-12.44, 3.05, 15.77], [-10.89, 4.41, 15.9], [-9.33, 3.26, 17.83], [-10.89, 1.52, 17.96], [-10.89, 4.62, 17.96], [-12.44, 5.97, 18.1], [-10.9, 4.82, 20.01], [-12.44, 3.07, 20.16], [-12.45, 6.16, 20.18], [-10.89, 1.31, 20.34], [-9.33, 0.14, 22.22], [-10.88, 4.56, 22.33], [-10.89, 1.51, 22.36], [-12.45, 2.83, 22.43], [-10.9, 1.68, 24.55], [-12.31, 6.11, 24.56], [-12.4, 3.11, 24.81], [-10.88, 4.41, 24.63], [-7.78, 1.68, 6.93], [-9.34, 6.12, 6.89], [-9.34, 2.98, 7.06], [-7.78, 4.36, 7.14], [-9.33, 3.2, 9.04], [-7.78, 1.43, 9.2], [-7.78, 4.56, 9.2], [-9.34, 5.9, 9.33], [-7.78, 4.76, 11.28], [-9.33, 3.03, 11.4], [-9.33, 6.12, 11.39], [-7.78, 1.29, 11.51], [-9.33, 0.13, 13.44], [-7.78, 4.59, 13.57], [-7.78, 1.49, 13.57], [-9.33, 2.85, 13.71], [-7.78, 1.7, 15.63], [-9.33, 6.15, 15.77], [-9.33, 3.05, 15.77], [-7.78, 4.41, 15.9], [-6.22, 3.26, 17.83], [-7.78, 1.52, 17.96], [-7.78, 4.62, 17.96], [-9.33, 5.97, 18.1], [-7.78, 4.82, 20.01], [-9.33, 3.06, 20.11], [-9.33, 6.16, 20.16], [-7.78, 1.3, 20.28], [-6.23, 0.13, 22.23], [-7.8, 4.57, 22.35], [-7.78, 1.52, 22.35], [-9.34, 2.85, 22.33], [-7.8, 1.7, 24.39], [-9.36, 6.16, 24.58], [-9.35, 3.05, 24.59], [-7.83, 4.45, 24.79], [-4.67, 1.68, 6.93], [-6.22, 6.12, 6.89], [-6.23, 2.98, 7.06], [-4.67, 4.36, 7.14], [-6.22, 3.2, 9.04], [-4.67, 1.43, 9.2], [-4.67, 4.56, 9.2], [-6.22, 5.9, 9.33], [-4.67, 4.76, 11.28], [-6.22, 3.03, 11.4], [-6.22, 6.12, 11.39], [-4.67, 1.29, 11.51], [-6.22, 0.13, 13.44], [-4.67, 4.59, 13.57], [-4.67, 1.49, 13.57], [-6.22, 2.85, 13.71], [-4.67, 1.7, 15.63], [-6.22, 6.15, 15.77], [-6.22, 3.05, 15.77], [-4.67, 4.41, 15.9], [-3.11, 3.26, 17.83], [-4.67, 1.52, 17.96], [-4.67, 4.62, 17.96], [-6.22, 5.97, 18.1], [-4.66, 4.82, 20.01], [-6.24, 3.06, 20.15], [-6.23, 6.16, 20.16], [-4.67, 1.32, 20.33], [-3.11, 0.13, 22.19], [-4.69, 4.56, 22.31], [-4.68, 1.49, 22.35], [-6.22, 2.85, 22.45], [-4.71, 1.63, 24.54], [-6.38, 6.14, 24.53], [-6.3, 3.04, 24.69], [-4.71, 4.48, 24.62], [-1.56, 1.68, 6.93], [-3.11, 6.12, 6.89], [-3.12, 2.98, 7.06], [-1.56, 4.36, 7.14], [-3.11, 3.2, 9.04], [-1.56, 1.43, 9.2], [-1.56, 4.56, 9.2], [-3.11, 5.9, 9.33], [-1.56, 4.76, 11.28], [-3.11, 3.03, 11.4], [-3.11, 6.12, 11.39], [-1.56, 1.29, 11.51], [-3.11, 0.13, 13.44], [-1.56, 4.59, 13.57], [-1.56, 1.49, 13.57], [-3.11, 2.85, 13.71], [-1.56, 1.7, 15.63], [-3.11, 6.15, 15.77], [-3.11, 3.05, 15.77], [-1.56, 4.41, 15.9], [0.0, 3.26, 17.83], [-1.56, 1.52, 17.96], [-1.56, 4.62, 17.96], [-3.11, 5.97, 18.1], [-1.55, 4.82, 20.01], [-3.11, 3.07, 20.12], [-3.11, 6.17, 20.16], [-1.54, 1.32, 20.35], [-15.55, 0.11, 22.25], [-1.54, 4.55, 22.32], [-1.55, 1.5, 22.37], [-3.11, 2.83, 22.36], [-1.56, 1.72, 24.6], [-3.11, 6.14, 24.37], [-3.13, 3.07, 24.61], [-1.55, 4.5, 24.65], [-14.0, 1.68, 6.93], [-0.0, 6.12, 6.89], [-0.01, 2.98, 7.06], [-14.01, 4.36, 7.14], [-0.0, 3.2, 9.04], [-14.0, 1.43, 9.2], [-14.0, 4.56, 9.2], [-0.0, 5.9, 9.33], [-14.0, 4.76, 11.28], [-0.0, 3.03, 11.4], [-0.0, 6.12, 11.39], [-14.0, 1.29, 11.51], [-15.55, 0.13, 13.44], [-14.0, 4.59, 13.57], [-14.0, 1.49, 13.57], [-15.55, 2.85, 13.71], [-14.0, 1.7, 15.63], [-15.55, 6.15, 15.77], [-15.55, 3.05, 15.77], [-14.0, 4.41, 15.9], [-12.44, 3.26, 17.83], [-14.0, 1.52, 17.96], [-14.0, 4.62, 17.96], [-15.55, 5.97, 18.1], [-14.0, 4.81, 20.03], [-15.54, 3.07, 20.17], [-15.55, 6.16, 20.18], [-14.0, 1.32, 20.39], [-12.44, 0.12, 22.25], [-13.98, 4.56, 22.42], [-13.98, 1.5, 22.41], [-15.54, 2.83, 22.49], [-13.98, 1.69, 24.74], [-15.52, 0.05, 24.49], [-15.53, 3.12, 24.78], [-13.97, 4.55, 24.91], [-7.91, 2.08, 37.97], [-6.09, 0.46, 37.76], [-8.45, 5.61, 37.34], [-9.95, 1.48, 36.27], [-4.45, 0.41, 35.91], [-6.77, 1.45, 35.51], [-8.27, 5.6, 34.43], [-10.65, 0.43, 34.07], [-5.24, 5.62, 33.73], [-6.7, 1.44, 32.62], [-9.07, 0.44, 32.26], [-7.56, 4.54, 31.9], [-5.26, 5.79, 30.93], [-7.56, 0.5, 30.38], [-9.93, 5.56, 30.16], [-7.51, 4.7, 28.93], [-5.86, 0.63, 28.5], [-8.17, 1.6, 28.14], [-8.29, 4.0, 26.5], [-3.1, 6.1, 27.47], [-4.33, 4.25, 26.34], [-11.8, 5.18, 37.97], [-9.98, 3.56, 37.76], [-12.34, 2.51, 37.34], [-13.84, 4.58, 36.27], [-8.34, 3.51, 35.91], [-10.66, 4.55, 35.51], [-12.15, 2.51, 34.43], [-14.54, 3.53, 34.07], [-9.13, 2.52, 33.73], [-10.59, 4.54, 32.62], [-12.96, 3.53, 32.26], [-11.45, 1.44, 31.9], [-9.07, 2.55, 30.75], [-11.46, 3.46, 30.36], [-13.71, 2.33, 30.01], [-11.34, 1.36, 28.85], [-9.81, 3.49, 28.53], [-11.83, 4.76, 28.19], [-13.54, 1.87, 26.58], [-6.21, 3.04, 27.48], [-10.59, 2.18, 26.44], [-0.13, 2.08, 37.97], [-13.87, 0.46, 37.76], [-0.68, 5.61, 37.34], [-2.17, 1.48, 36.27], [-12.23, 0.41, 35.91], [-14.55, 1.45, 35.51], [-0.49, 5.6, 34.43], [-2.87, 0.43, 34.07], [-13.02, 5.62, 33.73], [-14.48, 1.44, 32.62], [-1.3, 0.44, 32.26], [-15.34, 4.54, 31.9], [-12.91, 5.59, 30.74], [-15.28, 0.41, 30.34], [-2.19, 5.73, 30.05], [-15.32, 4.39, 29.29], [-13.6, 0.24, 28.38], [-0.45, 0.38, 27.9], [-1.45, 4.57, 26.46], [-9.62, 5.9, 27.72], [-14.13, 4.62, 26.71], [-4.02, 5.18, 37.97], [-2.21, 3.56, 37.76], [-4.56, 2.51, 37.34], [-6.06, 4.58, 36.27], [-0.56, 3.51, 35.91], [-2.89, 4.55, 35.51], [-4.38, 2.51, 34.43], [-6.76, 3.53, 34.07], [-1.35, 2.52, 33.73], [-2.81, 4.54, 32.62], [-5.19, 3.53, 32.26], [-3.67, 1.44, 31.9], [-1.23, 2.5, 30.75], [-3.56, 3.61, 30.54], [-6.08, 2.57, 30.1], [-3.65, 1.65, 29.09], [-2.15, 3.66, 28.58], [-4.69, 4.6, 28.72], [-4.68, 1.53, 26.4], [-0.01, 2.78, 27.52], [-2.01, 1.89, 26.49]], "largest_force_eV_per_A": 0.071}, "notes_on_the_results": {"warnings": ["The joined cell has rearranged, moving an atom of Cu in CuAl₂ by 2.9 Å, and another search could end elsewhere."]}, "run_times": ["structure search with the learned potential PET-MAD and D3 (264 atoms): 906 s on 16 vCPUs (AMD EPYC).", "r²SCAN+rVV10 potentials and edges of a bulk crystal in our DFT code (4 atoms): 4 s on 16 vCPUs (AMD EPYC).", "HSE06 band edges of a bulk crystal in our DFT code (4 atoms): 7 s on 16 vCPUs (AMD EPYC).", "r²SCAN+rVV10 relaxation of a slab in our DFT code, 3 runs (84 to 264 atoms): 301 to 1,904 s each on 16 vCPUs (Intel Xeon).", "r²SCAN+rVV10 single point of a slab in our DFT code (264 atoms): 344 s on 60 vCPUs (Intel Xeon).", "r²SCAN+rVV10 single point of a slab in our DFT code, 2 runs (84 to 180 atoms): 127 to 349 s each on 16 vCPUs (Intel Xeon)."]}